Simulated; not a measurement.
{"material": "I-42d CdSiAs₂(101) on P-3m1 Mg₃Nb₆O₁₁(01-12)", "family": "junctions of semiconductors and insulators", "design": {"substrate": "Mg3Nb6O11", "film": "CdSiAs2", "fit": 1}, "method": "One abrupt interface between two stoichiometric slabs in vacuum, at 0 K, with the film strained to the substrate. Indices are on the axes of each space group's standard setting. Each crystal was relaxed beforehand in r²SCAN+rVV10 in VASP. The learned potential PET-MAD ranked its faces and endings, and with D3 chose the arrangement, and but for magnetic metals and some other magnets set the film's thinning and inner displacements and each slab's far face, which DFT holds as they are. r²SCAN+rVV10 in our DFT code (PAW, 480 eV, dipole correction) relaxed up to 6 Å on each side of the interface, and the same atoms of each slab alone, for up to three pairs of endings. The values are those of the pair with the highest work of separation less the cost of its two cuts, which is the potential's less what the bare slabs gain in DFT. Band edges are those of the unstrained bulk crystals in HSE06, plus any spin–orbit shift from r²SCAN in VASP, lined up by the atoms' potentials in each slab's middle, and followed to the interface along any field there.", "check_against_measurements": {"summary": "The valence offsets were compared with published measurements on 103 pairs, whatever face was measured, and the conduction offsets on 40, many of them derived from measured gaps. They were 0.91 and 0.93 eV off (root mean square). Half of the valence offsets were within 0.38 eV, but 19 missed by over 1 eV, and the worst by 3.9 eV. Sorted afterwards, those with a face that is said to be made neutral by a partly filled plane, or with a warning of a field, did no better than predicting no change, and those with a gap of over 6 eV were about 1.2 eV off. The work and the dipole are unchecked. About a fifth of the library was added after this comparison: most of its magnets, ordered alloys and semimetals, every crystal of over 24 atoms, and those with Pr, Nd or a noble gas.", "properties": {"valence offset": {"bar": "missed, with a mean error in a change of 0.92 eV, against a bar of 0.35 and 1.76 for predicting no change", "least_change_taken_as_resolved": "0.95 eV"}, "conduction offset": {"bar": "missed, with a mean error in a change of 0.70 eV, against a bar of 0.35 and 1.42 for predicting no change", "least_change_taken_as_resolved": "0.95 eV"}}}, "known_limit": "Our DFT code often warns that a k-mesh, which is shifted off Γ, lacks the crystal's symmetry. For 107 bulk crystals with that warning, the HSE06 gaps were within 0.1 eV of VASP's. Its effect on the slabs is untested.", "warnings": ["Nothing tests how far the two crystals would react in time, or whether this interface could be grown. Other faces, endings or oxygen contents can give very different values."], "caution": "Some of these results are doubtful; see the notes after them.", "substrate": {"formula": "Mg3Nb6O11", "space_group": "P-3m1", "lattice_lengths_A": [6.031, 6.031, 7.445], "face": "(01-12)", "cells_in_the_ending": 1, "outer_planes_before_relaxing": "O, NbO₂ at 0.5 Å, MgNb₂O₂ at 1.0 Å, MgO at 1.5 Å (the cut goes through a plane of O₂, and leaves it partly filled, with O)", "on_the_relaxed_bare_face": "each element's outermost atom lies at a depth of 0.0 Å for O, 0.9 Å for Nb and 1.4 Å for Mg", "hse06_gap_eV": 1.18, "r2scan_rvv10_gap_without_spin_orbit_coupling_eV": 0.48, "spin_orbit_coupling_included": true, "bare_ionisation_energy_eV": 3.84, "bare_electron_affinity_eV": 2.66}, "film": {"formula": "CdSiAs2", "space_group": "I-42d", "lattice_lengths_A": [5.9, 5.9, 10.918], "face": "(101)", "cells_in_the_ending": 2, "outer_planes_before_relaxing": "Cd, As at 0.6 Å, Cd at 1.3 Å, As₂ at 2.2 Å", "on_the_relaxed_bare_face": "each element's outermost atom lies at a depth of 0.0 Å for As, 0.4 Å for Cd and 2.1 Å for Si", "note": "The lattice lengths are the unstrained crystal's, and the bare levels the strained film's.", "hse06_gap_eV": 1.45, "r2scan_rvv10_gap_without_spin_orbit_coupling_eV": 1.13, "spin_orbit_coupling_included": true, "bare_ionisation_energy_eV": 5.21, "bare_electron_affinity_eV": 3.76}, "fit": "2 cells of CdSiAs₂(101) on 1 of Mg₃Nb₆O₁₁(01-12), with [010] along [2-1-10], in 77.4 Å² and 240 atoms; the film is strained by +3.4% and +2.2% in the plane and −1.8% along its normal", "values": {"valence_offset_eV": 0.4, "conduction_offset_eV": 0.68, "work_of_separation_J_per_m2": 1.29, "shortest_distance_across_A": 2.56, "interface_dipole_eV": 1.78, "alignment": "staggered (type II), with the lower conduction edge in Mg₃Nb₆O₁₁ and the higher valence edge in CdSiAs₂"}, "standard_errors": {}, "definitions": {"valence_offset_eV": "The film's valence edge less the substrate's.", "conduction_offset_eV": "The film's conduction edge less the substrate's.", "work_of_separation_J_per_m2": "The energy to part the interface into two relaxed slabs, with the film still strained.", "shortest_distance_across_A": "The shortest distance between an atom of the substrate and one of the film.", "interface_dipole_eV": "How far joining raises the film's levels against the substrate's, from where a common vacuum level puts them."}, "search": ["the learned potential PET-MAD, with D3's dispersion, relaxed 32 placings, and has a work of separation of 1.20 J/m² for this one", "Mg₃Nb₆O₁₁ ends, before relaxing and in one cell of its face, in O, NbO₂ at 0.5 Å, MgNb₂O₂ at 1.0 Å, MgO at 1.5 Å (the cut goes through a plane of O₂, and leaves it partly filled, with O)", "CdSiAs₂(101) is made neutral by a partly filled outer plane, and ends, before relaxing and in 2 cells of its face, in Cd, As at 0.6 Å, Cd at 1.3 Å, As₂ at 2.2 Å"], "other_endings": [], "bonding": "shortest distance across 2.56 Å (As–Nb, the film's atom first); contacts within 1.17 times their covalent radii and 0.7 Å of both atoms' shortest: As–Nb 3.9 per nm² at 2.56–3.05 Å, Si–Mg 1.3 per nm² at 2.72 Å, Cd–Nb 5.2 per nm² at 2.80–3.08 Å, As–Mg 1.3 per nm² at 2.99 Å", "structure": {"cell_A": [[6.031, 0.0, 0.0], [0.0, 12.828, 0.0], [0.0, 0.0, 64.0]], "symbols": "O Nb O O O O Mg Nb Nb Mg O Nb Nb Mg O O O O Nb O O Nb O O O O Mg Nb Nb Mg O Nb Nb Mg O O O O Nb O O Nb O O O O Mg Nb Nb Mg O Nb Nb Mg O O O O Nb O O Nb O O O O Mg Nb Nb Mg O Nb Nb Mg O O O O Nb O O Nb O O O O Mg Nb Nb Mg O Nb Nb Mg O O O O Nb O O Nb O O O O Mg Nb Nb Mg O Nb Nb Mg O O O O Nb O O Nb O O O O Mg Nb Nb Mg O Nb Nb Mg O O O O Nb O O Nb O O O O Mg Nb Nb Mg O Nb Nb Mg O O O O Nb O Cd As Cd As As Si Si As As Si Si As As Cd Cd As As Cd Cd As As Si Si As As Si Si As As Cd Cd As As Cd Cd As As Si Si As As Si Si As As Cd Cd As As Cd Cd As As Si Si As As Si Si As As Cd Cd As As Cd Cd As As Si Si As As Si Si As As Cd As Cd", "substrate_atoms": 160, "positions_from_the_learned_potential_A": [[4.23, 0.02, 6.99], [3.43, 1.43, 7.82], [5.87, 7.95, 7.4], [2.78, 7.93, 7.69], [4.62, 2.85, 7.99], [1.88, 2.59, 7.81], [0.03, 6.27, 8.31], [1.24, 9.32, 8.13], [4.45, 9.07, 8.21], [3.07, 4.15, 8.52], [3.0, 10.58, 8.32], [4.8, 11.73, 8.8], [1.49, 11.81, 9.11], [0.26, 2.42, 8.98], [1.62, 5.46, 9.0], [4.42, 5.56, 9.01], [3.1, 0.52, 9.46], [0.12, 0.47, 9.41], [2.97, 6.94, 9.65], [1.4, 8.35, 9.96], [4.49, 8.43, 10.07], [6.01, 9.9, 10.43], [3.02, 3.51, 10.47], [0.04, 3.5, 10.63], [1.43, 11.3, 11.05], [4.6, 11.35, 10.88], [3.03, 1.65, 11.11], [4.41, 4.95, 11.08], [1.64, 4.95, 11.1], [6.0, 12.73, 11.52], [6.02, 6.28, 11.48], [1.61, 7.58, 12.01], [4.39, 7.57, 12.03], [3.08, 10.94, 12.12], [4.62, 1.27, 12.11], [1.4, 1.27, 12.1], [6.01, 9.03, 12.44], [3.02, 9.02, 12.59], [0.0, 2.68, 12.71], [4.52, 4.15, 13.06], [1.51, 4.15, 13.06], [3.02, 5.63, 13.41], [0.0, 12.11, 13.54], [3.02, 12.08, 13.69], [4.43, 7.03, 14.01], [1.6, 7.03, 14.01], [0.0, 10.19, 14.03], [1.4, 0.71, 14.12], [4.63, 0.71, 14.12], [3.02, 8.44, 14.58], [3.02, 2.03, 14.58], [4.63, 3.34, 15.04], [1.4, 3.34, 15.04], [6.03, 6.69, 15.13], [1.6, 9.85, 15.15], [4.43, 9.85, 15.15], [3.02, 4.8, 15.46], [0.0, 4.77, 15.62], [3.02, 11.25, 15.74], [1.51, 12.73, 16.09], [4.52, 12.73, 16.09], [6.03, 1.37, 16.44], [3.02, 7.86, 16.57], [6.03, 7.83, 16.72], [1.41, 2.78, 17.04], [4.62, 2.78, 17.04], [3.02, 5.93, 17.06], [4.41, 9.28, 17.15], [1.62, 9.28, 17.15], [0.0, 4.19, 17.61], [0.0, 10.6, 17.61], [1.62, 11.92, 18.07], [4.41, 11.92, 18.07], [3.02, 2.44, 18.16], [4.62, 5.6, 18.18], [1.41, 5.6, 18.18], [0.0, 0.54, 18.5], [3.02, 0.52, 18.65], [0.0, 7.0, 18.77], [4.52, 8.47, 19.13], [1.51, 8.47, 19.13], [3.02, 9.95, 19.48], [0.0, 3.6, 19.6], [3.02, 3.58, 19.75], [4.43, 11.35, 20.07], [1.6, 11.35, 20.07], [0.0, 1.68, 20.09], [1.4, 5.03, 20.18], [4.63, 5.03, 20.18], [3.02, 12.76, 20.64], [3.02, 6.35, 20.64], [4.63, 7.67, 21.1], [1.4, 7.67, 21.1], [6.03, 11.01, 21.19], [1.6, 1.34, 21.21], [4.43, 1.34, 21.21], [3.02, 9.12, 21.53], [0.0, 9.09, 21.68], [3.02, 2.74, 21.81], [1.51, 4.22, 22.16], [4.52, 4.22, 22.16], [6.03, 5.69, 22.51], [3.02, 12.18, 22.63], [6.03, 12.15, 22.79], [1.41, 7.1, 23.1], [4.62, 7.1, 23.1], [3.02, 10.25, 23.12], [4.41, 0.77, 23.21], [1.62, 0.77, 23.21], [0.0, 8.51, 23.67], [0.0, 2.09, 23.67], [1.62, 3.41, 24.13], [4.41, 3.41, 24.13], [3.02, 6.76, 24.22], [4.62, 9.92, 24.24], [1.41, 9.92, 24.24], [0.0, 4.86, 24.56], [3.02, 4.84, 24.71], [0.0, 11.32, 24.84], [4.52, 12.79, 25.19], [1.51, 12.79, 25.19], [3.02, 1.44, 25.54], [0.0, 7.93, 25.67], [3.03, 7.91, 25.83], [4.42, 2.85, 26.12], [1.61, 2.85, 26.13], [6.02, 6.01, 26.14], [1.4, 9.36, 26.25], [4.64, 9.36, 26.25], [3.03, 4.26, 26.71], [3.02, 10.67, 26.71], [4.64, 11.99, 27.2], [1.4, 11.99, 27.19], [6.02, 2.44, 27.13], [1.6, 5.66, 27.24], [4.45, 5.65, 27.3], [3.01, 0.61, 27.58], [0.02, 0.57, 27.72], [3.02, 7.06, 27.88], [1.49, 8.53, 28.22], [4.55, 8.52, 28.23], [0.01, 10.03, 28.58], [3.01, 3.69, 28.69], [6.02, 3.64, 28.71], [1.4, 11.43, 29.21], [4.59, 11.42, 29.22], [3.06, 1.75, 29.17], [4.36, 5.17, 29.33], [1.6, 5.14, 29.21], [6.0, 12.7, 29.96], [6.01, 6.4, 29.81], [1.59, 7.73, 30.2], [4.42, 7.84, 30.19], [2.96, 11.05, 30.41], [4.79, 1.49, 30.03], [1.49, 1.28, 30.36], [0.02, 9.08, 30.48], [2.99, 9.12, 30.59], [0.2, 2.71, 30.4], [1.39, 4.09, 30.96], [6.0, 7.86, 56.54], [1.93, 9.34, 57.01], [0.34, 11.07, 55.74], [1.57, 0.57, 55.49], [4.16, 6.59, 55.38], [0.19, 2.14, 54.42], [2.85, 8.6, 54.98], [4.16, 10.56, 54.33], [1.13, 4.25, 54.62], [2.94, 12.52, 53.74], [5.84, 6.09, 53.72], [4.33, 1.62, 53.23], [1.34, 7.92, 53.23], [2.8, 3.74, 52.54], [5.94, 10.0, 52.42], [1.63, 11.96, 51.82], [4.62, 5.55, 51.79], [5.93, 1.06, 51.17], [2.91, 7.47, 51.17], [1.36, 3.15, 50.34], [4.37, 9.56, 50.34], [5.91, 5.0, 49.89], [2.89, 11.42, 49.89], [4.13, 0.56, 49.26], [1.11, 6.97, 49.26], [2.9, 2.52, 48.64], [5.91, 8.94, 48.64], [4.37, 4.37, 48.19], [1.36, 10.79, 48.19], [2.91, 6.47, 47.36], [5.93, 0.05, 47.36], [1.61, 2.01, 46.72], [4.63, 8.42, 46.72], [5.93, 3.96, 46.07], [2.91, 10.37, 46.07], [1.36, 6.05, 45.25], [4.37, 12.46, 45.25], [5.91, 7.9, 44.79], [2.89, 1.49, 44.79], [4.13, 3.46, 44.17], [1.11, 9.87, 44.17], [2.9, 5.42, 43.54], [5.91, 11.84, 43.54], [4.37, 7.27, 43.09], [1.36, 0.86, 43.09], [2.91, 9.37, 42.26], [5.93, 2.95, 42.26], [1.61, 4.91, 41.62], [4.63, 11.32, 41.62], [5.93, 6.86, 40.97], [2.91, 0.44, 40.97], [1.36, 8.95, 40.15], [4.37, 2.54, 40.15], [5.91, 10.8, 39.7], [2.89, 4.39, 39.7], [4.13, 6.35, 39.07], [1.11, 12.77, 39.07], [2.9, 8.32, 38.44], [5.91, 1.91, 38.44], [4.37, 10.17, 37.99], [1.36, 3.76, 37.99], [2.91, 12.27, 37.16], [5.93, 5.85, 37.16], [1.57, 7.84, 36.56], [4.65, 1.32, 36.52], [5.79, 9.7, 35.68], [2.93, 3.26, 35.93], [1.46, 11.72, 35.04], [4.27, 5.42, 35.2], [5.96, 0.68, 34.63], [2.85, 7.32, 34.65], [4.15, 9.02, 33.65], [1.08, 2.72, 34.1], [2.89, 11.06, 33.16], [5.88, 4.79, 33.59], [4.67, 12.63, 32.82], [1.02, 6.87, 33.11], [3.02, 1.78, 32.69], [4.55, 3.85, 31.94], [2.92, 5.77, 31.77]], "relaxed_positions_A": [[4.23, 0.02, 6.99], [3.43, 1.43, 7.82], [5.87, 7.95, 7.4], [2.78, 7.93, 7.69], [4.62, 2.85, 7.99], [1.88, 2.59, 7.81], [0.03, 6.27, 8.31], [1.24, 9.32, 8.13], [4.45, 9.07, 8.21], [3.07, 4.15, 8.52], [3.0, 10.58, 8.32], [4.8, 11.73, 8.8], [1.49, 11.81, 9.11], [0.26, 2.42, 8.98], [1.62, 5.46, 9.0], [4.42, 5.56, 9.01], [3.1, 0.52, 9.46], [0.12, 0.47, 9.41], [2.97, 6.94, 9.65], [1.4, 8.35, 9.96], [4.49, 8.43, 10.07], [6.01, 9.9, 10.43], [3.02, 3.51, 10.47], [0.04, 3.5, 10.63], [1.43, 11.3, 11.05], [4.6, 11.35, 10.88], [3.03, 1.65, 11.11], [4.41, 4.95, 11.08], [1.64, 4.95, 11.1], [6.0, 12.73, 11.52], [6.02, 6.28, 11.48], [1.61, 7.58, 12.01], [4.39, 7.57, 12.03], [3.08, 10.94, 12.12], [4.62, 1.27, 12.11], [1.4, 1.27, 12.1], [6.01, 9.03, 12.44], [3.02, 9.02, 12.59], [0.0, 2.68, 12.71], [4.52, 4.15, 13.06], [1.51, 4.15, 13.06], [3.02, 5.63, 13.41], [0.0, 12.11, 13.54], [3.02, 12.08, 13.69], [4.43, 7.03, 14.01], [1.6, 7.03, 14.01], [0.0, 10.19, 14.03], [1.4, 0.71, 14.12], [4.63, 0.71, 14.12], [3.02, 8.44, 14.58], [3.02, 2.03, 14.58], [4.63, 3.34, 15.04], [1.4, 3.34, 15.04], [6.03, 6.69, 15.13], [1.6, 9.85, 15.15], [4.43, 9.85, 15.15], [3.02, 4.8, 15.46], [0.0, 4.77, 15.62], [3.02, 11.25, 15.74], [1.51, 12.73, 16.09], [4.52, 12.73, 16.09], [6.03, 1.37, 16.44], [3.02, 7.86, 16.57], [6.03, 7.83, 16.72], [1.41, 2.78, 17.04], [4.62, 2.78, 17.04], [3.02, 5.93, 17.06], [4.41, 9.28, 17.15], [1.62, 9.28, 17.15], [0.0, 4.19, 17.61], [0.0, 10.6, 17.61], [1.62, 11.92, 18.07], [4.41, 11.92, 18.07], [3.02, 2.44, 18.16], [4.62, 5.6, 18.18], [1.41, 5.6, 18.18], [0.0, 0.54, 18.5], [3.02, 0.52, 18.65], [0.0, 7.0, 18.77], [4.52, 8.47, 19.13], [1.51, 8.47, 19.13], [3.02, 9.95, 19.48], [0.0, 3.6, 19.6], [3.02, 3.58, 19.75], [4.43, 11.35, 20.07], [1.6, 11.35, 20.07], [0.0, 1.68, 20.09], [1.4, 5.03, 20.18], [4.63, 5.03, 20.18], [3.02, 12.76, 20.64], [3.02, 6.35, 20.64], [4.63, 7.67, 21.1], [1.4, 7.67, 21.1], [6.03, 11.01, 21.19], [1.6, 1.34, 21.21], [4.43, 1.34, 21.21], [3.02, 9.12, 21.53], [0.0, 9.09, 21.68], [3.02, 2.74, 21.81], [1.51, 4.22, 22.16], [4.52, 4.22, 22.16], [6.03, 5.69, 22.51], [3.02, 12.18, 22.63], [6.03, 12.15, 22.79], [1.41, 7.1, 23.1], [4.62, 7.1, 23.1], [3.02, 10.25, 23.12], [4.41, 0.77, 23.21], [1.62, 0.77, 23.21], [0.0, 8.51, 23.67], [0.0, 2.09, 23.67], [1.62, 3.41, 24.13], [4.41, 3.41, 24.13], [3.02, 6.76, 24.22], [4.62, 9.92, 24.24], [1.41, 9.92, 24.24], [0.0, 4.86, 24.56], [3.02, 4.84, 24.71], [0.0, 11.32, 24.84], [4.52, 12.79, 25.19], [1.51, 12.79, 25.19], [3.02, 1.44, 25.54], [0.0, 7.93, 25.66], [3.03, 7.89, 25.84], [4.41, 2.86, 26.12], [1.62, 2.86, 26.13], [6.02, 6.01, 26.17], [1.41, 9.35, 26.24], [4.64, 9.35, 26.24], [3.04, 4.27, 26.72], [3.02, 10.66, 26.71], [4.64, 11.99, 27.2], [1.4, 11.99, 27.19], [6.02, 2.43, 27.09], [1.62, 5.69, 27.26], [4.44, 5.68, 27.35], [3.01, 0.61, 27.57], [0.02, 0.57, 27.67], [3.04, 7.08, 27.9], [1.51, 8.52, 28.21], [4.54, 8.54, 28.25], [0.03, 10.01, 28.56], [2.99, 3.7, 28.71], [5.95, 3.64, 28.66], [1.39, 11.42, 29.21], [4.6, 11.37, 29.21], [3.05, 1.73, 29.16], [4.31, 5.19, 29.39], [1.55, 5.11, 29.24], [5.97, 12.63, 30.1], [6.0, 6.41, 29.75], [1.65, 7.62, 30.2], [4.51, 7.97, 30.29], [2.95, 11.04, 30.38], [4.75, 1.41, 30.01], [1.46, 1.25, 30.33], [0.12, 9.04, 30.46], [3.03, 9.09, 30.6], [0.16, 2.65, 30.3], [1.29, 4.03, 30.93], [6.04, 7.79, 56.51], [1.97, 9.27, 56.98], [0.38, 11.0, 55.71], [1.61, 0.5, 55.46], [4.2, 6.52, 55.34], [0.23, 2.06, 54.39], [2.89, 8.52, 54.95], [4.2, 10.49, 54.3], [1.17, 4.17, 54.58], [2.98, 12.45, 53.71], [5.89, 6.02, 53.69], [4.37, 1.54, 53.19], [1.38, 7.85, 53.2], [2.84, 3.66, 52.5], [5.98, 9.93, 52.39], [1.67, 11.89, 51.79], [4.66, 5.48, 51.76], [5.97, 0.98, 51.14], [2.95, 7.4, 51.14], [1.4, 3.08, 50.31], [4.41, 9.49, 50.31], [5.95, 4.93, 49.86], [2.93, 11.34, 49.86], [4.17, 0.48, 49.23], [1.15, 6.9, 49.23], [2.94, 2.45, 48.6], [5.95, 8.86, 48.6], [4.41, 4.3, 48.15], [1.4, 10.71, 48.15], [2.95, 6.39, 47.33], [5.97, -0.02, 47.33], [1.65, 1.93, 46.68], [4.67, 8.35, 46.68], [5.97, 3.88, 46.04], [2.95, 10.3, 46.04], [1.4, 5.98, 45.21], [4.41, 12.39, 45.21], [5.95, 7.83, 44.76], [2.93, 1.41, 44.76], [4.17, 3.38, 44.13], [1.15, 9.79, 44.13], [2.94, 5.35, 43.51], [5.95, 11.76, 43.51], [4.41, 7.2, 43.05], [1.4, 0.79, 43.05], [2.95, 9.29, 42.23], [5.97, 2.88, 42.23], [1.65, 4.83, 41.58], [4.67, 11.24, 41.58], [5.97, 6.78, 40.94], [2.95, 0.37, 40.94], [1.4, 8.87, 40.11], [4.41, 2.46, 40.11], [5.95, 10.73, 39.66], [2.93, 4.31, 39.66], [4.17, 6.28, 39.03], [1.15, 12.69, 39.03], [2.94, 8.25, 38.41], [5.95, 1.83, 38.41], [4.41, 10.1, 37.96], [1.4, 3.68, 37.96], [2.95, 12.19, 37.13], [5.97, 5.78, 37.13], [1.61, 7.78, 36.51], [4.69, 1.23, 36.49], [5.8, 9.63, 35.64], [2.99, 3.18, 35.92], [1.5, 11.64, 35.0], [4.29, 5.36, 35.16], [6.01, 0.62, 34.6], [2.87, 7.25, 34.59], [4.17, 8.95, 33.57], [1.09, 2.67, 34.11], [2.88, 11.03, 33.09], [5.89, 4.71, 33.54], [4.68, 12.6, 32.8], [0.98, 6.83, 33.07], [2.97, 1.71, 32.62], [4.53, 3.77, 31.89], [3.0, 5.81, 31.86]], "largest_force_eV_per_A": 0.062}, "notes_on_the_results": {"warnings": ["Alone, the slab of Mg₃Nb₆O₁₁ has states deep in its gap, as a face that isn't fully reconstructed does. Its bare levels, the dipole and the work may therefore be far from a real surface's, and so may the line-up where the crystals hardly bond.", "CdSiAs₂'s bare levels, and so the dipole, are those of its partly filled plane, and may be far from a real surface's. So may the line-up, where the crystals hardly bond.", "The joined cell has next to no gap in r²SCAN, so the offsets depend on how the states there are filled.", "Alone, the slab of CdSiAs₂ has rearranged, moving an atom of Cd by 1.2 Å, much as in the joined cell. Its bare levels are that slab's, and the work is measured against it."]}, "run_times": ["structure search with the learned potential PET-MAD and D3 (240 atoms): 748 s on 16 vCPUs (AMD EPYC).", "r²SCAN+rVV10 potentials and edges of a bulk crystal in our DFT code, 2 runs (8 to 20 atoms): 6 to 9 s each on 16 vCPUs (AMD EPYC, Intel Xeon).", "HSE06 band edges of a bulk crystal in our DFT code, 2 runs (8 to 20 atoms): 12 s each on 16 vCPUs (AMD EPYC).", "r²SCAN+rVV10 relaxation of a slab in our DFT code, 3 runs (80 to 240 atoms): 250 to 2,453 s each on 16 vCPUs (AMD EPYC, Intel Xeon).", "r²SCAN+rVV10 single point of a slab in our DFT code, 3 runs (80 to 240 atoms): 100 to 499 s each on 16 vCPUs (Intel Xeon)."]}